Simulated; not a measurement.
{"material": "I-4 ZnAl₂Se₄(100) on R-3m Ba₃P₂O₈(01-15)", "family": "junctions of semiconductors and insulators", "design": {"substrate": "Ba3P2O8", "film": "ZnAl2Se4", "fit": 1}, "method": "One abrupt interface between two stoichiometric slabs in vacuum, at 0 K, with the film strained to the substrate. Indices are on the axes of each space group's standard setting. Each crystal was relaxed beforehand in r²SCAN+rVV10 in VASP. The learned potential PET-MAD ranked its faces and endings, and with D3 chose the arrangement, and but for magnetic metals and some other magnets set the film's thinning and inner displacements and each slab's far face, which DFT holds as they are. r²SCAN+rVV10 in our DFT code (PAW, 480 eV, dipole correction) relaxed up to 6 Å on each side of the interface, and the same atoms of each slab alone, for up to three pairs of endings. The values are those of the pair with the highest work of separation less the cost of its two cuts, which is the potential's less what the bare slabs gain in DFT. Band edges are those of the unstrained bulk crystals in HSE06, plus any spin–orbit shift from r²SCAN in VASP, lined up by the atoms' potentials in each slab's middle, and followed to the interface along any field there.", "check_against_measurements": {"summary": "The valence offsets were compared with published measurements on 103 pairs, whatever face was measured, and the conduction offsets on 40, many of them derived from measured gaps. They were 0.91 and 0.93 eV off (root mean square). Half of the valence offsets were within 0.38 eV, but 19 missed by over 1 eV, and the worst by 3.9 eV. Sorted afterwards, those with a face that is said to be made neutral by a partly filled plane, or with a warning of a field, did no better than predicting no change, and those with a gap of over 6 eV were about 1.2 eV off. The work and the dipole are unchecked. About a fifth of the library was added after this comparison: most of its magnets, ordered alloys and semimetals, every crystal of over 24 atoms, and those with Pr, Nd or a noble gas.", "properties": {"valence offset": {"bar": "missed, with a mean error in a change of 0.92 eV, against a bar of 0.35 and 1.76 for predicting no change", "least_change_taken_as_resolved": "0.95 eV"}, "conduction offset": {"bar": "missed, with a mean error in a change of 0.70 eV, against a bar of 0.35 and 1.42 for predicting no change", "least_change_taken_as_resolved": "0.95 eV"}}}, "known_limit": "Our DFT code often warns that a k-mesh, which is shifted off Γ, lacks the crystal's symmetry. For 107 bulk crystals with that warning, the HSE06 gaps were within 0.1 eV of VASP's. Its effect on the slabs is untested.", "warnings": ["Nothing tests how far the two crystals would react in time, or whether this interface could be grown. Other faces, endings or oxygen contents can give very different values."], "caution": "Some of these results are doubtful; see the notes after them.", "substrate": {"formula": "Ba3P2O8", "space_group": "R-3m", "lattice_lengths_A": [5.575, 5.575, 20.902], "face": "(01-15)", "cells_in_the_ending": 1, "outer_planes_before_relaxing": "O₃, O at 0.6 Å, Ba₃P₂ at 1.0 Å, O at 1.5 Å", "on_the_relaxed_bare_face": "each element's outermost atom lies at a depth of 0.0 Å for O, 0.9 Å for Ba and 1.0 Å for P", "hse06_gap_eV": 7.06, "r2scan_rvv10_gap_without_spin_orbit_coupling_eV": 5.98, "spin_orbit_coupling_included": true, "bare_ionisation_energy_eV": 7.41, "bare_electron_affinity_eV": 0.35}, "film": {"formula": "ZnAl2Se4", "space_group": "I-4", "lattice_lengths_A": [5.543, 5.543, 10.852], "face": "(100)", "cells_in_the_ending": 1, "outer_planes_before_relaxing": "Se₂, ZnAl₂ at 1.5 Å, Se₄ at 2.8 Å (the cut goes through a plane of Se₄, and leaves it partly filled, with Se₂)", "on_the_relaxed_bare_face": "each element's outermost atom lies at a depth of 0.0 Å for Se, 1.3 Å for Al and 1.8 Å for Zn", "note": "The lattice lengths are the unstrained crystal's, and the bare levels the strained film's.", "hse06_gap_eV": 3.23, "r2scan_rvv10_gap_without_spin_orbit_coupling_eV": 2.89, "spin_orbit_coupling_included": true, "bare_ionisation_energy_eV": 7.27, "bare_electron_affinity_eV": 4.04}, "fit": "2 cells of ZnAl₂Se₄(100) on 2 of Ba₃P₂O₈(01-15), with [010] along [2-1-10], in 118.7 Å² and 254 atoms; the film is strained by +0.6% and −1.9% in the plane and +1.0% along its normal", "values": {"valence_offset_eV": -0.22, "conduction_offset_eV": -4.05, "work_of_separation_J_per_m2": 0.28, "shortest_distance_across_A": 3.09, "interface_dipole_eV": -0.36, "alignment": "staggered (type II), with the lower conduction edge in ZnAl₂Se₄ and the higher valence edge in Ba₃P₂O₈"}, "standard_errors": {}, "definitions": {"valence_offset_eV": "The film's valence edge less the substrate's.", "conduction_offset_eV": "The film's conduction edge less the substrate's.", "work_of_separation_J_per_m2": "The energy to part the interface into two relaxed slabs, with the film still strained.", "shortest_distance_across_A": "The shortest distance between an atom of the substrate and one of the film.", "interface_dipole_eV": "How far joining raises the film's levels against the substrate's, from where a common vacuum level puts them."}, "search": ["the learned potential PET-MAD, with D3's dispersion, relaxed 32 placings, and has a work of separation of 0.33 J/m² for this one", "Ba₃P₂O₈ ends, before relaxing and in one cell of its face, in O₃, O at 0.6 Å, Ba₃P₂ at 1.0 Å, O at 1.5 Å", "ZnAl₂Se₄ ends, before relaxing and in one cell of its face, in Se₂, ZnAl₂ at 1.5 Å, Se₄ at 2.8 Å (the cut goes through a plane of Se₄, and leaves it partly filled, with Se₂)"], "other_endings": [], "bonding": "shortest distance across 3.09 Å (Se–O, the film's atom first); contacts within 1.17 times their covalent radii and 0.7 Å of both atoms' shortest: Se–Ba 5.1 per nm² at 3.43–3.64 Å", "structure": {"cell_A": [[5.575, 0.0, 0.0], [0.0, 21.288, 0.0], [0.0, 0.0, 53.76]], "symbols": "O O O O Ba P Ba P Ba O O O O O O O O Ba P Ba P Ba O O O O O O O O Ba P Ba P Ba O O O O O O O O Ba P Ba P Ba O O O O O O O O Ba P Ba P Ba O O O O O O O O Ba P Ba P Ba O O O O O O O O Ba P Ba P Ba O O O O O O O O Ba P Ba P Ba O O O O O O O O Ba P Ba P Ba O O O O O O O O Ba P Ba P Ba O O O O O O O O Ba P Ba P Ba O O O O O O O O Ba P Ba P Ba O O O O Se Se Zn Al Al Se Se Se Se Zn Al Al Se Se Se Se Zn Al Al Se Se Se Se Zn Al Al Se Se Se Se Zn Al Al Se Se Se Se Zn Al Al Se Se Se Se Zn Al Al Se Se Se Se Zn Al Al Se Se Se Se Zn Al Al Se Se Se Se Zn Al Al Se Se Se Se Zn Al Al Se Se Se Se Zn Al Al Se Se Se Se Zn Al Al Se Se Se Se Zn Al Al Se Se", "substrate_atoms": 156, "positions_from_the_learned_potential_A": [[0.42, 1.7, 7.01], [1.26, 5.2, 7.1], [4.25, 5.09, 7.24], [2.86, 9.87, 7.63], [0.06, 9.55, 8.16], [5.57, 5.35, 7.96], [2.61, 3.12, 7.94], [0.13, 0.71, 8.12], [2.8, 7.08, 8.18], [5.55, 6.86, 8.43], [4.36, 1.03, 8.85], [1.3, 0.86, 9.16], [0.11, 4.44, 9.21], [2.8, 5.55, 10.25], [4.07, 8.72, 10.27], [1.53, 8.73, 10.25], [2.79, 3.06, 10.73], [5.56, 2.57, 11.02], [2.8, 8.92, 11.13], [0.0, 6.67, 11.22], [2.79, 4.49, 11.35], [2.78, 0.22, 11.44], [2.78, 10.37, 11.68], [1.53, 4.66, 12.24], [4.05, 4.66, 12.24], [2.79, 7.92, 12.29], [5.58, 9.11, 13.37], [4.05, 1.72, 13.41], [1.53, 1.72, 13.41], [0.0, 6.66, 13.97], [2.79, 6.19, 14.28], [2.79, 1.93, 14.29], [2.79, 10.34, 14.41], [0.0, 8.11, 14.53], [5.58, 3.84, 14.53], [2.79, 3.37, 14.84], [4.32, 8.31, 15.4], [1.26, 8.31, 15.4], [2.79, 0.92, 15.45], [5.58, 2.12, 16.53], [1.26, 5.37, 16.57], [4.32, 5.37, 16.57], [2.79, 10.31, 17.14], [0.0, 9.84, 17.44], [0.0, 5.58, 17.45], [2.79, 3.34, 17.57], [5.58, 1.11, 17.69], [2.79, 7.49, 17.69], [5.58, 7.02, 18.0], [4.32, 1.32, 18.56], [1.26, 1.32, 18.56], [0.0, 4.57, 18.61], [2.79, 5.77, 19.69], [4.05, 9.02, 19.73], [1.53, 9.02, 19.73], [2.78, 3.31, 20.28], [5.57, 2.83, 20.56], [2.79, 9.2, 20.62], [5.55, 7.02, 20.79], [2.77, 4.76, 20.85], [2.8, 0.47, 20.96], [5.57, 21.27, 21.24], [1.49, 4.97, 21.69], [4.03, 4.94, 21.72], [2.79, 8.15, 21.74], [0.01, 9.26, 22.77], [3.96, 1.97, 23.1], [1.44, 2.14, 22.77], [5.52, 6.84, 23.54], [2.73, 6.59, 23.85], [2.61, 2.32, 23.8], [0.13, 21.23, 24.05], [5.54, 8.35, 24.02], [5.48, 4.14, 23.88], [2.67, 3.8, 24.24], [4.24, 8.57, 24.8], [1.24, 8.53, 24.83], [2.3, 1.37, 24.95], [3.21, 12.34, 7.01], [4.04, 15.84, 7.1], [1.46, 15.74, 7.24], [0.08, 20.52, 7.63], [2.85, 20.19, 8.16], [2.79, 15.99, 7.96], [5.4, 13.76, 7.94], [2.92, 11.36, 8.12], [0.01, 17.73, 8.18], [2.76, 17.51, 8.43], [1.57, 11.67, 8.85], [4.09, 11.5, 9.16], [2.9, 15.09, 9.21], [0.02, 16.19, 10.25], [1.28, 19.36, 10.27], [4.32, 19.38, 10.25], [5.57, 13.71, 10.73], [2.77, 13.21, 11.02], [0.01, 19.57, 11.13], [2.79, 17.31, 11.22], [0.0, 15.13, 11.35], [5.57, 10.86, 11.44], [5.57, 21.02, 11.68], [4.32, 15.3, 12.24], [1.26, 15.3, 12.24], [0.0, 18.56, 12.29], [2.79, 19.75, 13.37], [1.26, 12.37, 13.41], [4.32, 12.37, 13.41], [2.79, 17.3, 13.97], [0.0, 16.83, 14.28], [5.58, 12.57, 14.29], [0.0, 20.98, 14.41], [2.79, 18.75, 14.53], [2.79, 14.49, 14.53], [5.58, 14.02, 14.84], [1.53, 18.95, 15.4], [4.05, 18.95, 15.4], [0.0, 11.57, 15.45], [2.79, 12.76, 16.53], [4.05, 16.02, 16.57], [1.53, 16.02, 16.57], [0.0, 20.95, 17.14], [2.79, 20.48, 17.44], [2.79, 16.22, 17.45], [5.58, 13.99, 17.57], [2.79, 11.76, 17.69], [5.58, 18.14, 17.69], [2.79, 17.67, 18.0], [1.53, 11.96, 18.56], [4.05, 11.96, 18.56], [2.79, 15.22, 18.61], [5.58, 16.41, 19.69], [1.26, 19.67, 19.73], [4.32, 19.67, 19.73], [0.01, 13.96, 20.28], [2.8, 13.49, 20.57], [0.0, 19.84, 20.62], [2.81, 17.66, 20.79], [0.02, 15.41, 20.85], [5.57, 11.12, 20.95], [2.79, 10.63, 21.23], [4.33, 15.59, 21.73], [1.29, 15.62, 21.7], [5.57, 18.78, 21.73], [2.76, 19.9, 22.77], [1.36, 12.82, 22.74], [4.42, 12.61, 23.1], [2.85, 17.49, 23.56], [0.06, 17.26, 23.84], [0.21, 12.94, 23.8], [2.68, 10.56, 24.0], [2.83, 19.01, 24.03], [2.9, 14.78, 23.92], [0.13, 14.42, 24.29], [1.56, 19.19, 24.86], [4.13, 19.25, 24.8], [0.55, 11.97, 24.91], [4.22, 16.21, 46.75], [1.33, 13.38, 46.64], [3.11, 6.36, 44.9], [2.38, 12.57, 44.8], [5.51, 14.86, 45.41], [1.33, 10.7, 43.82], [4.22, 8.22, 43.77], [4.18, 13.58, 43.74], [1.29, 16.0, 43.71], [5.52, 12.11, 42.33], [5.56, 6.81, 42.35], [2.76, 9.46, 42.34], [4.13, 16.05, 41.01], [1.43, 13.53, 40.95], [1.29, 8.21, 40.93], [4.16, 10.72, 40.87], [2.76, 17.45, 39.54], [2.75, 12.13, 39.54], [5.54, 14.79, 39.54], [1.34, 10.72, 38.21], [4.22, 8.21, 38.15], [4.08, 13.53, 38.13], [1.37, 16.05, 38.07], [5.54, 12.13, 36.74], [5.54, 17.45, 36.74], [2.75, 9.47, 36.74], [4.13, 16.04, 35.42], [1.43, 13.53, 35.36], [1.29, 8.21, 35.33], [4.16, 10.72, 35.27], [2.76, 17.45, 33.94], [2.75, 12.13, 33.94], [5.54, 14.79, 33.94], [1.33, 10.69, 32.65], [4.21, 8.23, 32.58], [4.06, 13.54, 32.52], [1.37, 16.06, 32.46], [5.51, 12.06, 31.22], [5.54, 17.47, 31.14], [2.72, 9.45, 31.17], [4.23, 16.03, 29.75], [1.27, 13.56, 29.81], [1.27, 8.25, 29.71], [4.15, 10.67, 29.67], [2.44, 17.1, 28.59], [3.04, 12.53, 28.75], [5.56, 14.77, 28.11], [4.13, 13.32, 26.92], [1.35, 16.12, 26.8], [4.22, 5.57, 46.75], [1.33, 2.74, 46.64], [3.11, 17.01, 44.9], [2.38, 1.93, 44.8], [5.51, 4.21, 45.41], [1.33, 0.05, 43.82], [4.22, 18.87, 43.77], [4.18, 2.93, 43.74], [1.29, 5.36, 43.71], [5.52, 1.47, 42.33], [5.56, 17.46, 42.35], [2.76, 20.1, 42.34], [4.13, 5.41, 41.01], [1.43, 2.89, 40.95], [1.29, 18.86, 40.93], [4.16, 0.08, 40.87], [2.76, 6.8, 39.54], [2.75, 1.48, 39.54], [5.54, 4.15, 39.54], [1.34, 0.08, 38.21], [4.22, 18.85, 38.15], [4.08, 2.89, 38.13], [1.37, 5.4, 38.07], [5.54, 1.48, 36.74], [5.54, 6.81, 36.74], [2.75, 20.11, 36.74], [4.13, 5.4, 35.42], [1.43, 2.89, 35.36], [1.29, 18.86, 35.33], [4.16, 0.08, 35.27], [2.76, 6.8, 33.94], [2.75, 1.48, 33.94], [5.54, 4.15, 33.94], [1.35, 0.04, 32.63], [4.21, 18.86, 32.55], [4.08, 2.87, 32.52], [1.38, 5.41, 32.47], [5.56, 1.43, 31.19], [5.54, 6.84, 31.17], [2.75, 20.1, 31.14], [4.22, 5.36, 29.84], [1.4, 2.9, 29.81], [1.27, 18.89, 29.69], [4.19, 0.02, 29.63], [2.47, 6.43, 28.64], [3.12, 1.87, 28.65], [0.04, 4.18, 28.22], [4.28, 2.76, 26.92], [1.22, 5.64, 26.87]], "relaxed_positions_A": [[0.42, 1.7, 7.01], [1.26, 5.2, 7.1], [4.25, 5.09, 7.24], [2.86, 9.87, 7.63], [0.06, 9.55, 8.16], [5.57, 5.35, 7.96], [2.61, 3.12, 7.94], [0.13, 0.71, 8.12], [2.8, 7.08, 8.18], [5.55, 6.86, 8.43], [4.36, 1.03, 8.85], [1.3, 0.86, 9.16], [0.11, 4.44, 9.21], [2.8, 5.55, 10.25], [4.07, 8.72, 10.27], [1.53, 8.73, 10.25], [2.79, 3.06, 10.73], [5.56, 2.57, 11.02], [2.8, 8.92, 11.13], [0.0, 6.67, 11.22], [2.79, 4.49, 11.35], [2.78, 0.22, 11.44], [2.78, 10.37, 11.68], [1.53, 4.66, 12.24], [4.05, 4.66, 12.24], [2.79, 7.92, 12.29], [5.58, 9.11, 13.37], [4.05, 1.72, 13.41], [1.53, 1.72, 13.41], [0.0, 6.66, 13.97], [2.79, 6.19, 14.28], [2.79, 1.93, 14.29], [2.79, 10.34, 14.41], [0.0, 8.11, 14.53], [5.58, 3.84, 14.53], [2.79, 3.37, 14.84], [4.32, 8.31, 15.4], [1.26, 8.31, 15.4], [2.79, 0.92, 15.45], [5.58, 2.12, 16.53], [1.26, 5.37, 16.57], [4.32, 5.37, 16.57], [2.79, 10.31, 17.14], [0.0, 9.84, 17.44], [0.0, 5.58, 17.45], [2.79, 3.34, 17.57], [5.58, 1.11, 17.69], [2.79, 7.49, 17.69], [5.58, 7.02, 18.0], [4.32, 1.32, 18.56], [1.26, 1.32, 18.56], [0.0, 4.57, 18.61], [2.79, 5.77, 19.69], [4.05, 9.02, 19.73], [1.53, 9.02, 19.73], [2.78, 3.3, 20.29], [5.58, 2.82, 20.54], [2.79, 9.21, 20.61], [5.56, 7.01, 20.76], [2.77, 4.75, 20.84], [2.8, 0.47, 20.94], [5.58, 21.29, 21.22], [1.5, 4.96, 21.7], [4.03, 4.94, 21.72], [2.78, 8.18, 21.75], [0.01, 9.28, 22.81], [3.96, 1.93, 23.17], [1.45, 2.11, 22.8], [5.52, 6.84, 23.53], [2.74, 6.57, 23.81], [2.6, 2.29, 23.85], [0.13, 21.16, 23.97], [5.54, 8.34, 24.05], [5.48, 4.12, 23.84], [2.66, 3.79, 24.26], [4.24, 8.54, 24.83], [1.25, 8.5, 24.86], [2.26, 1.37, 25.02], [3.21, 12.34, 7.01], [4.04, 15.84, 7.1], [1.46, 15.74, 7.24], [0.08, 20.52, 7.63], [2.85, 20.19, 8.16], [2.79, 15.99, 7.96], [5.4, 13.76, 7.94], [2.92, 11.36, 8.12], [0.01, 17.73, 8.18], [2.76, 17.51, 8.43], [1.57, 11.67, 8.85], [4.09, 11.5, 9.16], [2.9, 15.09, 9.21], [0.02, 16.19, 10.25], [1.28, 19.36, 10.27], [4.32, 19.38, 10.25], [5.57, 13.71, 10.73], [2.77, 13.21, 11.02], [0.01, 19.57, 11.13], [2.79, 17.31, 11.22], [0.0, 15.13, 11.35], [5.57, 10.86, 11.44], [5.57, 21.02, 11.68], [4.32, 15.3, 12.24], [1.26, 15.3, 12.24], [0.0, 18.56, 12.29], [2.79, 19.75, 13.37], [1.26, 12.37, 13.41], [4.32, 12.37, 13.41], [2.79, 17.3, 13.97], [0.0, 16.83, 14.28], [5.58, 12.57, 14.29], [0.0, 20.98, 14.41], [2.79, 18.75, 14.53], [2.79, 14.49, 14.53], [5.58, 14.02, 14.84], [1.53, 18.95, 15.4], [4.05, 18.95, 15.4], [0.0, 11.57, 15.45], [2.79, 12.76, 16.53], [4.05, 16.02, 16.57], [1.53, 16.02, 16.57], [0.0, 20.95, 17.14], [2.79, 20.48, 17.44], [2.79, 16.22, 17.45], [5.58, 13.99, 17.57], [2.79, 11.76, 17.69], [5.58, 18.14, 17.69], [2.79, 17.67, 18.0], [1.53, 11.96, 18.56], [4.05, 11.96, 18.56], [2.79, 15.22, 18.61], [5.58, 16.41, 19.69], [1.26, 19.67, 19.73], [4.32, 19.67, 19.73], [0.01, 13.95, 20.29], [2.79, 13.48, 20.54], [0.0, 19.85, 20.62], [2.81, 17.65, 20.76], [0.02, 15.4, 20.85], [5.57, 11.13, 20.93], [2.79, 10.64, 21.21], [4.33, 15.58, 21.73], [1.29, 15.62, 21.71], [5.58, 18.82, 21.75], [2.77, 19.92, 22.83], [1.35, 12.8, 22.75], [4.44, 12.56, 23.18], [2.86, 17.48, 23.55], [0.06, 17.23, 23.8], [0.23, 12.93, 23.84], [2.68, 10.5, 23.93], [2.84, 18.99, 24.06], [2.91, 14.75, 23.88], [0.13, 14.42, 24.3], [1.57, 19.15, 24.89], [4.14, 19.2, 24.84], [0.64, 12.0, 24.97], [4.2, 16.22, 46.73], [1.31, 13.39, 46.62], [3.09, 6.37, 44.88], [2.36, 12.57, 44.79], [5.49, 14.86, 45.4], [1.32, 10.7, 43.8], [4.21, 8.23, 43.75], [4.17, 13.58, 43.72], [1.28, 16.01, 43.69], [5.51, 12.11, 42.31], [5.54, 6.81, 42.33], [2.75, 9.46, 42.32], [4.12, 16.05, 40.99], [1.41, 13.53, 40.94], [1.27, 8.21, 40.91], [4.15, 10.73, 40.85], [2.74, 17.45, 39.52], [2.74, 12.13, 39.52], [5.52, 14.79, 39.52], [1.33, 10.72, 38.2], [4.2, 8.21, 38.14], [4.06, 13.54, 38.11], [1.36, 16.05, 38.06], [5.53, 12.13, 36.72], [5.52, 17.45, 36.72], [2.74, 9.47, 36.72], [4.12, 16.05, 35.4], [1.41, 13.53, 35.34], [1.27, 8.21, 35.31], [4.15, 10.73, 35.26], [2.74, 17.45, 33.93], [2.74, 12.13, 33.92], [5.52, 14.79, 33.92], [1.32, 10.69, 32.65], [4.2, 8.24, 32.59], [4.05, 13.54, 32.51], [1.36, 16.06, 32.46], [5.51, 12.05, 31.19], [5.52, 17.47, 31.11], [2.72, 9.46, 31.17], [4.22, 16.02, 29.74], [1.27, 13.56, 29.82], [1.26, 8.25, 29.72], [4.13, 10.67, 29.67], [2.44, 17.09, 28.56], [3.03, 12.53, 28.72], [5.56, 14.76, 28.09], [4.17, 13.27, 26.91], [1.34, 16.11, 26.78], [4.2, 5.57, 46.73], [1.31, 2.74, 46.62], [3.09, 17.01, 44.88], [2.36, 1.93, 44.79], [5.49, 4.21, 45.4], [1.32, 0.05, 43.8], [4.21, 18.87, 43.75], [4.17, 2.94, 43.72], [1.28, 5.36, 43.69], [5.51, 1.47, 42.31], [5.54, 17.46, 42.33], [2.75, 20.1, 42.32], [4.12, 5.41, 40.99], [1.41, 2.89, 40.94], [1.27, 18.86, 40.91], [4.15, 0.08, 40.85], [2.74, 6.81, 39.52], [2.74, 1.49, 39.52], [5.52, 4.15, 39.52], [1.33, 0.08, 38.2], [4.2, 18.86, 38.14], [4.06, 2.89, 38.11], [1.36, 5.4, 38.06], [5.53, 1.48, 36.72], [5.52, 6.81, 36.72], [2.74, 20.11, 36.72], [4.12, 5.4, 35.4], [1.41, 2.89, 35.34], [1.27, 18.86, 35.31], [4.15, 0.08, 35.26], [2.74, 6.81, 33.93], [2.74, 1.49, 33.92], [5.52, 4.15, 33.92], [1.34, 0.04, 32.61], [4.2, 18.87, 32.54], [4.07, 2.87, 32.5], [1.36, 5.41, 32.46], [5.54, 1.42, 31.13], [5.52, 6.85, 31.15], [2.74, 20.1, 31.11], [4.2, 5.36, 29.86], [1.4, 2.9, 29.79], [1.26, 18.89, 29.68], [4.16, 0.02, 29.59], [2.48, 6.44, 28.61], [3.07, 1.85, 28.55], [0.04, 4.2, 28.21], [4.28, 2.79, 26.9], [1.17, 5.7, 26.86]], "largest_force_eV_per_A": 0.054}, "notes_on_the_results": {"warnings": ["ZnAl₂Se₄'s bare levels, and so the dipole, are those of its partly filled plane, and may be far from a real surface's. So may the line-up, where the crystals hardly bond."]}, "run_times": ["structure search with the learned potential PET-MAD and D3 (254 atoms): 703 s on 16 vCPUs (Intel Xeon).", "r²SCAN+rVV10 potentials and edges of a bulk crystal in our DFT code, 2 runs (7 to 13 atoms): 5 to 7 s each on 16 vCPUs (AMD EPYC).", "HSE06 band edges of a bulk crystal in our DFT code, 2 runs (7 to 13 atoms): 12 to 21 s each on 16 vCPUs (AMD EPYC, Intel Xeon).", "r²SCAN+rVV10 relaxation of a slab in our DFT code, 3 runs (98 to 254 atoms): 91 to 2,826 s each on 16 vCPUs (AMD EPYC, Intel Xeon).", "r²SCAN+rVV10 single point of a slab in our DFT code, 3 runs (98 to 254 atoms): 95 to 705 s each on 16 vCPUs (AMD EPYC)."]}